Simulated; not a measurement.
{"material": "One layer of GaSe-type InS on one polar layer of α-In₂Se₃-type Ga₂Se₃, in both of its polarities", "series": ["One layer of a semiconductor on one of α-In₂Se₃-type Ga₂Se₃: the semiconductor, and with it the polar layer's strain changes", "One layer of GaSe-type InS on one polar layer: the polar layer, and with it that layer's strain changes"], "method": "Plane-wave PAW DFT in VASP, with static nuclei and a dipole correction, for a free-standing stack. It's relaxed in r²SCAN+rVV10 at 480 eV and 12×12 k-points, and again in each of rev-vdW-DF2 and optB86b-vdW, on that method's own lattice. The cell has 1×1 of the semiconductor, on its own lattice, over 1×1 of the polar layer, which is strained to fit it. Their lattices are 0° apart. HSE06-D3(BJ) gives single points on the r²SCAN+rVV10 structures, at 350 eV and 6×6 k-points. Levels are generalised Kohn–Sham ones, on the mesh and the lines of symmetry, or for HSE06 on its mesh and at the main method's edges and valleys. Spin–orbit coupling is left out unless it's named, and starts with spin were tried in r²SCAN+rVV10. Each layer's type of structure is assumed, and it may never have been made in that form. In each polarity, every registry in which the layers share a threefold axis was roughly relaxed in rev-vdW-DF2, with the semiconductor as it is and turned by 60°, and all methods take the lowest. No lower symmetry was tried. The FFT grids are set by hand, so that compared runs share them, and VASP warns wherever one is under its accurate size.", "definitions": "The binding energy is against the layers alone on the same lattice, per area of one interface, and a spacing is between the facing planes of atoms. The potential's step is the electrostatic potential in the vacuum above less that below, and so is positive where the dipole points up. An electron's vacuum level is that much higher below than above. The polarisation is the dipole per area, which is ε₀ times the step. The moved electrons are those that cross the middle of a gap as the layers are put together. A layer's edge is its highest filled or lowest empty state that lies mostly on its atoms, and is null if under 70% of that state does, if it may be a nearly free state, if the filled and empty bands cross, or if none was among the calculated bands.", "known_errors": ["These junctions weren't checked against measurements. The polar layer's strain moves its band edges, and a real junction would have a moiré in its place.", "These methods' gaps, HSE06's included, are usually under a free layer's quasiparticle gap, so they can close the gap, and move charge across it, where a real junction wouldn't."], "layers_from_the_bottom": [{"layer": "α-In₂Se₃-type Ga₂Se₃", "structure": "of α-In₂Se₃'s type", "r²SCAN+rVV10": {"own_lattice_constant_A": 3.776, "strain_percent": 2.1, "size_of_its_own_step_V": 1.223}}, {"layer": "GaSe-type InS", "structure": "of GaSe's type", "r²SCAN+rVV10": {"own_lattice_constant_A": 3.856, "strain_percent": 0.0, "size_of_its_own_step_V": 0.0}}], "polarities": {"its dipole towards the semiconductor, which lies on its fourfold side": {"binding_energy_meV_per_A2": {"r²SCAN+rVV10": 15.08}, "spacing_A": {"r²SCAN+rVV10": 3.11, "rev-vdW-DF2": 2.99, "optB86b-vdW": 3.0}, "potential's_step_V": {"r²SCAN+rVV10": 1.18, "rev-vdW-DF2": 0.98, "optB86b-vdW": 1.001, "HSE06-D3(BJ)": 1.24}, "electrons_moved_up_to_the_semiconductor_1e12_per_cm2": {"r²SCAN+rVV10": [1.23]}, "gap_eV": {"r²SCAN+rVV10": 0.906, "rev-vdW-DF2": 0.404, "optB86b-vdW": 0.442, "HSE06": 1.265}, "valence_and_conduction_edges_against_the_vacuum_above_eV": {"r²SCAN+rVV10": [-5.339, -4.434], "rev-vdW-DF2": [-5.326, -4.922], "optB86b-vdW": [-5.263, -4.822], "HSE06": [-5.534, -4.269]}, "their_places": {"r²SCAN+rVV10": ["0.33 of the way from Γ to M, with 100% and 0% on the layers from the bottom", "Γ, with 27% and 73% on the layers from the bottom"], "rev-vdW-DF2 with spin–orbit coupling": ["0.33 of the way from Γ to M, with 100% and 0% on the layers from the bottom", "Γ, with 32% and 68% on the layers from the bottom"], "HSE06": ["0.33 of the way from Γ to M, with 100% and 0% on the layers from the bottom", "Γ, with 24% and 76% on the layers from the bottom"]}, "alignment": {"r²SCAN+rVV10": "staggered, with the valence edge on the polar layer and the conduction edge on the semiconductor", "rev-vdW-DF2": "mixed, with the valence edge on the polar layer and the conduction edge on both", "rev-vdW-DF2 with spin–orbit coupling": "mixed, with the valence edge on the polar layer and the conduction edge on both", "optB86b-vdW": "mixed, with the valence edge on the polar layer and the conduction edge on both", "HSE06": "staggered, with the valence edge on the polar layer and the conduction edge on the semiconductor"}, "semiconductor's_valence_and_conduction_edges_over_the_polar_layer's_eV": {"r²SCAN+rVV10": [null, -0.612], "rev-vdW-DF2": [null, null], "rev-vdW-DF2 with spin–orbit coupling": [null, null], "optB86b-vdW": [null, null], "HSE06": [null, -0.656]}, "semiconductor's_edges_against_the_vacuum_below_the_polar_layer_eV": {"r²SCAN+rVV10": [null, -5.613], "rev-vdW-DF2": [null, null], "rev-vdW-DF2 with spin–orbit coupling": [null, null], "optB86b-vdW": [null, null], "HSE06": [null, -5.509]}}, "its dipole away from the semiconductor, which lies on its sixfold side": {"binding_energy_meV_per_A2": {"r²SCAN+rVV10": 15.73}, "spacing_A": {"r²SCAN+rVV10": 3.07, "rev-vdW-DF2": 2.94, "optB86b-vdW": 2.95}, "potential's_step_V": {"r²SCAN+rVV10": -1.188, "rev-vdW-DF2": -1.012, "optB86b-vdW": -1.037, "HSE06-D3(BJ)": -1.236}, "electrons_moved_up_to_the_semiconductor_1e12_per_cm2": {"r²SCAN+rVV10": [-0.44]}, "gap_eV": {"r²SCAN+rVV10": 1.263, "rev-vdW-DF2": 0.815, "rev-vdW-DF2 with spin–orbit coupling": 0.781, "optB86b-vdW": 0.877, "HSE06": 1.669}, "valence_and_conduction_edges_against_the_vacuum_above_eV": {"r²SCAN+rVV10": [-6.437, -5.174], "rev-vdW-DF2": [-6.273, -5.458], "rev-vdW-DF2 with spin–orbit coupling": [-6.232, -5.451], "optB86b-vdW": [-6.249, -5.373], "HSE06": [-6.714, -5.045]}, "their_places": {"r²SCAN+rVV10": ["0.25 of the way from Γ to K, with 38% and 62% on the layers from the bottom", "Γ, with 93% and 7% on the layers from the bottom"], "rev-vdW-DF2 with spin–orbit coupling": ["0.22 of the way from Γ to K, with 58% and 42% on the layers from the bottom", "Γ, with 84% and 16% on the layers from the bottom"], "HSE06": ["0.25 of the way from Γ to K, with 39% and 61% on the layers from the bottom", "Γ, with 94% and 6% on the layers from the bottom"]}, "alignment": {"r²SCAN+rVV10": "mixed, with the valence edge on both and the conduction edge on the polar layer", "rev-vdW-DF2": "mixed, with the valence edge on both and the conduction edge on the polar layer", "rev-vdW-DF2 with spin–orbit coupling": "mixed, with the valence edge on both and the conduction edge on the polar layer", "optB86b-vdW": "straddling, with the valence edge on the polar layer and the conduction edge on the polar layer", "HSE06": "mixed, with the valence edge on both and the conduction edge on the polar layer"}, "semiconductor's_valence_and_conduction_edges_over_the_polar_layer's_eV": {"r²SCAN+rVV10": [null, null], "rev-vdW-DF2": [null, null], "rev-vdW-DF2 with spin–orbit coupling": [null, null], "optB86b-vdW": [null, null], "HSE06": [null, null]}, "semiconductor's_edges_against_the_vacuum_below_the_polar_layer_eV": {"r²SCAN+rVV10": [null, null], "rev-vdW-DF2": [null, null], "rev-vdW-DF2 with spin–orbit coupling": [null, null], "optB86b-vdW": [null, null], "HSE06": [null, null]}}}, "changes_as_the_dipole_turns_towards_the_semiconductor": {"energy_meV_per_A2": {"r²SCAN+rVV10": 0.65, "rev-vdW-DF2": 0.87, "optB86b-vdW": 0.74, "HSE06-D3(BJ)": 0.99}, "methods_agree_on_the_lower_polarity": "yes", "potential's_step_V": {"r²SCAN+rVV10": 2.368, "rev-vdW-DF2": 1.993, "optB86b-vdW": 2.038, "HSE06-D3(BJ)": 2.475}, "mean_electrostatic_potential_at_the_semiconductor's_atoms_over_the_polar_layer's_V": {"r²SCAN+rVV10": 1.154, "rev-vdW-DF2": 0.951, "rev-vdW-DF2 with spin–orbit coupling": 0.946, "optB86b-vdW": 0.977, "HSE06": 1.217}}, "r²SCAN+rVV10_structure_with_the_dipole_towards_the_semiconductor": {"cell_A": [[3.3392, -1.9279, 0.0], [3.3392, 1.9279, 0.0], [0.0, 0.0, 29.0]], "fractional_positions": {"Se": "0.3333 0.3333 0.2507; 0.6667 0.6667 0.3469; 0.3333 0.3333 0.4650", "Ga": "0.0000 0.0000 0.2923; 0.6667 0.6667 0.4272", "S": "0.0000 0.0000 0.5723; 0.0000 0.0000 0.7502", "In": "0.6667 0.6667 0.6131; 0.6667 0.6667 0.7094"}}, "run_times": ["r²SCAN+rVV10 relaxation in VASP, 5 runs (4 to 5 atoms): 158 to 775 s each on 8 vCPUs (AMD EPYC, Intel Xeon).", "rev-vdW-DF2 relaxation in VASP, 17 runs (4 to 9 atoms): 103 to 795 s each on 8 vCPUs (AMD EPYC, Intel Xeon).", "r²SCAN+rVV10 relaxation in VASP, 2 runs (9 atoms): 635 to 1,198 s each on 16 vCPUs (AMD EPYC).", "r²SCAN+rVV10 single point and bands in VASP, 2 runs (9 atoms): 245 to 304 s each on 32 vCPUs (AMD EPYC, Intel Xeon).", "r²SCAN+rVV10 single points in VASP (4 atoms): 236 s on 8 vCPUs (AMD EPYC).", "rev-vdW-DF2 single point and bands in VASP, 2 runs (9 atoms): 157 to 252 s each on 16 vCPUs (AMD EPYC).", "rev-vdW-DF2 single point and bands with spin–orbit coupling in VASP, 2 runs (9 atoms): 467 to 522 s each on 32 vCPUs (AMD EPYC).", "rev-vdW-DF2 single points in VASP (4 atoms): 368 s on 8 vCPUs (AMD EPYC).", "optB86b-vdW relaxation in VASP, 5 runs (4 to 9 atoms): 105 to 380 s each on 8 vCPUs (AMD EPYC).", "optB86b-vdW single point and bands in VASP, 2 runs (9 atoms): 159 to 181 s each on 16 vCPUs (AMD EPYC).", "optB86b-vdW single points in VASP (4 atoms): 108 s on 8 vCPUs (AMD EPYC).", "r²SCAN+rVV10 single points with spin in VASP, 2 runs (9 atoms): 715 to 871 s each on 16 vCPUs (AMD EPYC).", "r²SCAN+rVV10 single points of the layers, together and alone, in VASP, 2 runs (9 atoms): 449 to 463 s each on 16 vCPUs (AMD EPYC).", "HSE06-D3(BJ) single point in VASP, 2 runs (9 atoms): 437 to 453 s each on 32 vCPUs (AMD EPYC, Intel Xeon)."]}